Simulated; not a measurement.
{"formula": "Cr2RuSe4", "space_group": "P-1", "property": "magnetic ground state among collinear orders", "method": {"name": "r²SCAN", "program": "dft", "known_error": "On insulators without a U in our tests, it told rightly whether a magnet has a net moment or is an antiferromagnet in 124 of 135, missed measured ordered moments by 0.4 μB on average, and gave an order to 9 of 22 that really have none. Its competing phases and elements may have used one too. Put on one zero, their energies agreed within 0.13 meV per atom in nine of ten, but about one magnetic run in fifty ended in another state."}, "notes": ["The moments are spins alone, and a site's is that within a sphere whose radius is about 0.4 of its atom's shortest bond.", "A label such as Cr1 counts that element's sites, in the structure's order."], "caution": "Some of these results are doubtful; see the notes after them.", "structure": {"cell": {"a": 6.679, "b": 6.687, "c": 6.516, "alpha": 93.64, "beta": 93.17, "gamma": 93.17}, "sites": [["Cr", "2i", 0.0915, 0.2827, 0.4469], ["Cr", "2i", 0.2836, 0.9556, 0.5979], ["Ru", "2i", 0.0484, 0.9141, 0.2468], ["Se", "2i", 0.1219, 0.7837, 0.8764], ["Se", "2i", 0.2279, 0.6325, 0.3863], ["Se", "2i", 0.2774, 0.2817, 0.7811], ["Se", "2i", 0.368, 0.1268, 0.2759]], "relaxed_in": "r²SCAN", "starting_structure": "a guess, made by putting other elements into another crystal's structure, and relaxing or resizing it with learned potentials"}, "values": {"magnetic_order": "antiferromagnetic", "kind_of_order_is_decided_in_this_method": true, "net_moment_μB_per_formula_unit": 0.0, "site_moments_μB": {"Cr1": [2.43, -2.43], "Cr2": [2.41, -2.41]}, "list_of_orders": [{"order": "the ground state's order (spins opposed in all of the Cr1–Cr2 pairs at 2.74 Å, all of the Cr2–Cr2 pairs at 3.34 Å, all of the Cr1–Cr1 pairs at 3.36 Å, none of the Cr1–Cr2 pairs at 4.59 Å, none at 4.67 Å and all of the Cr2–Cr2 pairs at 5.85 Å)", "energy_meV_per_magnetic_atom": -28}, {"order": "spins opposed in all of the Cr1–Cr2 pairs at 2.74 Å, all of the Cr2–Cr2 pairs at 3.34 Å, all of the Cr1–Cr1 pairs at 3.36 Å, none of the Cr1–Cr2 pairs at 4.59 Å, none at 4.67 Å and none of the Cr2–Cr2 pairs at 5.85 Å", "energy_meV_per_magnetic_atom": -21}, {"order": "spins opposed in all of the Cr1–Cr2 pairs at 2.74 Å, all of the Cr2–Cr2 pairs at 3.34 Å, none of the Cr1–Cr1 pairs at 3.36 Å, none of the Cr1–Cr2 pairs at 4.59 Å, all at 4.67 Å and all of the Cr2–Cr2 pairs at 5.85 Å", "energy_meV_per_magnetic_atom": -15.0}, {"order": "spins opposed in all of the Cr1–Cr2 pairs at 2.74 Å, none of the Cr2–Cr2 pairs at 3.34 Å, none of the Cr1–Cr1 pairs at 3.36 Å, all of the Cr1–Cr2 pairs at 4.59 Å, all at 4.67 Å and none of the Cr2–Cr2 pairs at 5.85 Å", "energy_meV_per_magnetic_atom": 0}]}, "ground_state": {"method": "r²SCAN", "program": "dft", "energy_above_hull_meV_per_atom": 106}, "notes_on_the_results": {"notes": ["By their coarse meshes of k-points, the list's energies can be several meV off.", "Spins are opposed in all of the Cr1–Cr2 pairs at 2.80 Å and in all at 2.88 Å.", "This is the lowest state found from 35 collinear starts. The list's distances and energies, per Cr, are from rougher runs with fewer k-points, on the structure relaxed from parallel spins. With the two compared states relaxed and with the full k-points, this state lies 34 meV per Cr below the state that parallel spins led to. Some spins of a parallel start turned over by themselves, so there is no relaxed parallel state to compare with. The list leaves out further states, from −14.3 up.", "Calculated moments can open a gap as narrow as this crystal's in one that is really a metal, as r²SCAN's do in TaSe₂, though a real gap may also be wider."]}}